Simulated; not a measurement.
{"material": "amorphous Si₆₅Y₂₁Ta₁₄ oxynitride with 11% N", "family": "silicate, aluminate and oxynitride glasses", "design": {"Al": 0, "Mg": 0, "Sr": 0, "La": 0, "Y": 21, "Sc": 0, "Ta": 14, "Ti": 0, "nitrogen": 11}, "nominal_atomic_percent": {"Si": 22.71, "Y": 7.34, "Ta": 4.89, "O": 57.91, "N": 7.16}, "method": "One small cell of this glass, which a learned potential quenched from the melt. r²SCAN in the DFT code relaxed the atoms without spin, in a cell whose volume the potential had set, and HSE06 was run on the result. A gap lies between a cell's highest filled and lowest empty levels at Γ, so tail and defect states count. The formation energy is from the elements' crystals and O₂ and N₂ molecules, with no correction. The quench is many orders of magnitude faster than any real melt's, and the glass has no hydrogen or pores, so a deposited film may be denser or lighter. This composition may crystallise, unmix or lose nitrogen when it is really melted.", "check_against_measurements": "None of these values has been checked against measurements.", "atoms_in_the_cell": {"N": 6, "O": 46, "Si": 18, "Ta": 4, "Y": 6}, "shows_crystalline_order": false, "formation_energy_ev_per_atom": -2.841, "r2scan_gap_ev": 3.603, "hse06_gap_ev": 4.623, "relaxation": {"converged": true, "steps": 8, "energy_change_ev": -0.173, "largest_force_left_ev_per_angstrom": 0.047}, "structure_from_the_learned_potential": {"cubic_cell_side_angstrom": 10.428, "positions_angstrom": {"N": [[3.167, 7.716, 0.454], [6.916, 8.294, 0.074], [0.695, 1.807, 5.774], [8.461, 0.271, 0.298], [1.01, 4.817, 2.809], [4.901, 2.404, 8.433]], "O": [[1.82, 9.593, 4.896], [2.206, 7.326, 3.344], [6.571, 4.536, 8.268], [6.155, 7.329, 7.856], [0.538, 5.703, 7.763], [4.514, 5.197, 7.197], [9.991, 4.085, 9.696], [8.342, 8.092, 5.475], [0.472, 2.128, 1.113], [9.593, 3.668, 4.589], [7.716, 8.127, 2.818], [5.961, 1.385, 1.288], [0.689, 6.211, 0.453], [8.63, 6.025, 8.365], [8.993, 6.026, 3.859], [0.05, 0.438, 3.547], [9.441, 3.623, 7.181], [7.713, 5.599, 0.451], [8.402, 1.461, 2.43], [3.682, 7.536, 6.829], [10.152, 9.795, 6.228], [8.438, 1.579, 5.864], [10.222, 8.268, 3.623], [0.603, 9.456, 1.014], [5.568, 9.557, 2.355], [8.621, 9.032, 8.438], [5.751, 6.603, 5.308], [5.663, 0.596, 6.432], [3.164, 5.18, 4.512], [6.784, 0.183, 8.651], [5.375, 3.164, 5.862], [4.171, 10.277, 8.631], [2.298, 3.565, 7.163], [5.469, 7.044, 2.037], [5.083, 5.871, 10.175], [6.676, 4.26, 2.541], [1.048, 7.24, 5.713], [1.916, 1.104, 8.139], [7.654, 2.977, 0.358], [3.527, 0.865, 1.533], [2.351, 3.717, 0.108], [9.253, 4.222, 1.959], [3.292, 1.383, 5.91], [3.587, 5.495, 2.037], [1.246, 8.358, 8.679], [4.991, 1.268, 3.851]], "Si": [[4.914, 0.632, 2.292], [2.026, 2.056, 6.808], [5.105, 6.742, 6.756], [9.605, 2.666, 5.872], [7.699, 9.58, 9.678], [5.362, 0.812, 8.122], [9.85, 4.715, 3.422], [6.486, 8.339, 1.742], [8.746, 7.639, 3.972], [0.496, 0.254, 5.091], [7.538, 1.509, 1.052], [4.83, 1.65, 5.42], [4.267, 6.59, 0.953], [1.23, 8.117, 4.374], [7.717, 4.26, 1.341], [2.393, 5.688, 3.175], [5.356, 3.752, 7.51], [9.733, 4.782, 8.26]], "Ta": [[6.796, 6.184, 9.312], [0.737, 4.207, 0.769], [1.388, 7.937, 0.114], [10.036, 0.603, 1.685]], "Y": [[5.334, 5.318, 3.716], [2.359, 5.588, 6.585], [9.89, 7.663, 7.298], [3.169, 1.755, 9.978], [2.636, 9.434, 7.341], [7.91, 10.094, 6.535]]}}, "structure_relaxed_by_dft": {"cubic_cell_side_angstrom": 10.428, "positions_angstrom": {"N": [[3.166, 7.827, 0.424], [6.921, 8.271, 0.044], [0.698, 1.786, 5.807], [8.443, 0.23, 0.362], [0.993, 4.86, 2.772], [4.879, 2.388, 8.484]], "O": [[1.807, 9.578, 4.916], [2.179, 7.356, 3.305], [6.532, 4.542, 8.312], [6.132, 7.312, 7.839], [0.522, 5.712, 7.747], [4.478, 5.179, 7.221], [10.023, 4.092, 9.68], [8.291, 8.085, 5.457], [0.536, 2.104, 1.054], [9.654, 3.681, 4.59], [7.726, 8.118, 2.788], [5.985, 1.436, 1.372], [0.758, 6.207, 0.388], [8.611, 6.012, 8.383], [8.987, 6.039, 3.858], [0.098, 0.459, 3.538], [9.441, 3.623, 7.178], [7.649, 5.585, 0.473], [8.496, 1.535, 2.42], [3.693, 7.526, 6.769], [10.105, 9.784, 6.183], [8.429, 1.602, 5.818], [10.204, 8.294, 3.618], [0.586, 9.478, 0.958], [5.614, 9.572, 2.341], [8.638, 9.022, 8.439], [5.768, 6.521, 5.319], [5.652, 0.559, 6.484], [3.152, 5.192, 4.467], [6.815, 0.198, 8.669], [5.353, 3.129, 5.931], [4.214, 10.266, 8.716], [2.294, 3.542, 7.176], [5.457, 7.067, 2.001], [5.035, 5.934, 10.127], [6.671, 4.218, 2.55], [1.02, 7.192, 5.664], [1.935, 1.069, 8.162], [7.661, 2.963, 0.351], [3.55, 0.854, 1.569], [2.36, 3.753, 0.122], [9.242, 4.211, 1.962], [3.298, 1.329, 5.972], [3.546, 5.563, 1.984], [1.254, 8.347, 8.629], [5.0, 1.24, 3.907]], "Si": [[4.939, 0.634, 2.324], [2.03, 2.031, 6.843], [5.101, 6.708, 6.749], [9.616, 2.669, 5.864], [7.721, 9.569, 9.682], [5.379, 0.811, 8.172], [9.841, 4.734, 3.411], [6.504, 8.341, 1.718], [8.735, 7.649, 3.966], [0.499, 0.24, 5.094], [7.562, 1.513, 1.084], [4.829, 1.618, 5.474], [4.242, 6.655, 0.913], [1.21, 8.115, 4.361], [7.702, 4.237, 1.345], [2.375, 5.725, 3.15], [5.311, 3.742, 7.555], [9.73, 4.789, 8.256]], "Ta": [[6.788, 6.209, 9.32], [0.738, 4.204, 0.766], [1.378, 7.947, 0.074], [10.067, 0.612, 1.695]], "Y": [[5.311, 5.338, 3.672], [2.341, 5.565, 6.562], [9.878, 7.644, 7.256], [3.135, 1.735, 10.016], [2.719, 9.43, 7.398], [7.91, 10.115, 6.53]]}}, "run_times": ["a learned potential's quench at 7 K/ps in LAMMPS, 4 melts to a run, 4 runs (398 to 401 atoms): 3,518 to 3,963 s each on 4 vCPUs (AMD EPYC).", "a learned potential's quench of 6 small cells in LAMMPS (80 atoms): 219 s on 4 vCPUs (AMD EPYC).", "r²SCAN relaxation, 6 runs (80 to 83 atoms): 29 to 152 s each on 16 vCPUs (AMD EPYC, Intel Xeon).", "r²SCAN single point, 6 runs (80 to 83 atoms): 11 to 19 s each on 16 vCPUs (Intel Xeon).", "HSE06 single point, 6 runs (80 to 83 atoms): 19 to 42 s each on 16 vCPUs (Intel Xeon)."]}